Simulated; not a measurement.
{"formula": "Fr4ReN3", "space_group": "C2/c", "property": "relaxed structure and formation energy", "method": {"name": "r²SCAN+rVV10", "program": "dft", "known_error": "On compounds with a large volume per atom in our tests, it missed measured formation enthalpies by 0.06 eV per atom and volumes by 1.7% on average."}, "notes": ["A learned potential took the relaxation's first steps, and DFT finished it. No distortion of lower symmetry was looked for, except any that an order of spins or orbitals brings, so the crystal may be unstable against one.", "The values with spin–orbit coupling rest on a further run, with no atom moved. All the others leave it out.", "The hull is built from a list of measured and predicted phases of these elements, in the same method. Most of those were relaxed by a learned potential and then loosely by DFT, which in a few left the potential's cell as it was.", "A label such as Fr1 counts that element's sites, in the structure's order.", "The formation energy is relative to bcc Fr (a calculated form, as the solid has never been made), hcp Re and N₂ molecules.", "Nearly all the compounds of Fr from which the hull is built are copies of like elements' compounds, so a missing competing phase is likelier than usual.", "Francium has no stable isotope, so this crystal is radioactive.", "The gap in r²SCAN+rVV10 is typically 20 to 30% too narrow, by our tests."], "structure": {"cell": {"a": 13.58, "b": 7.297, "c": 11.791, "beta": 123.33}, "sites": [["Fr", "8f", 0.0895, 0.1593, 0.456], ["Fr", "8f", 0.2197, 0.358, 0.1368], ["Re", "4e", 0, 0.6026, 0.25], ["N", "4e", 0, 0.8492, 0.25], ["N", "8f", 0.1375, 0.4801, 0.3281]], "relaxed_in": "r²SCAN+rVV10", "before_relaxation": {"source": "a guess, made by putting other elements into another crystal's structure, with its cell estimated from like compounds, by learned potentials and a fit to DFT's volumes", "space_group": "Cc", "cell": {"a": 13.483, "b": 7.403, "c": 11.08, "beta": 117.47}, "sites": [["Fr", "4a", 0, 0.1317, 0], ["Fr", "4a", 0.0617, 0.3501, 0.7293], ["Fr", "4a", 0.1887, 0.1877, 0.3978], ["Fr", "4a", 0.3686, 0.162, 0.827], ["Re", "4a", 0.2797, 0.3769, 0.1141], ["N", "4a", 0.1431, 0.4944, 0.038], ["N", "4a", 0.2859, 0.1302, 0.0971], ["N", "4a", 0.4116, 0.4928, 0.6935]]}}, "values": {"formation_energy_eV_per_atom": -0.316, "energy_above_hull_meV_per_atom": 0, "band_gap_eV": 1.79, "gap_is_direct": false, "least_direct_gap_eV": 1.91, "density_g_per_cm3": 7.62, "volume_Å3_per_atom": 30.51, "magnetic_order": "none", "formation_energy_with_spin_orbit_eV_per_atom": -0.317, "band_gap_with_spin_orbit_eV": 1.79, "least_direct_gap_with_spin_orbit_eV": 1.91, "dimensions_of_bonding": 3, "is_polar": false, "nearest_neighbours_Å": {"Re–N": 1.8, "Fr–N": 3.04}, "neighbours": {"Fr1": "4 N (2 at 3.04, 1 at 3.30 and 1 at 3.85 Å) and 1 Re at 3.82 Å [FrN₄, all to one side, with angles of 52 to 152°; 1 more N at 4.26 Å]", "Fr2": "4 N at 3.14 to 3.38 Å [FrN₄, with angles of 57 to 130°; 1 more N at 4.13 Å]", "Re": "3 N at 1.80 Å [ReN₃ trigonal plane]", "N1": "1 Re at 1.80 Å and 4 Fr (2 at 3.04 and 2 at 3.27 Å)", "N2": "1 Re at 1.80 Å and 6 Fr (5 at 3.04 to 3.38 and 1 at 3.85 Å)"}, "shortest_distances_of_other_pairs_Å": {"Fr–Re": 3.76, "Fr–Fr": 3.89}, "lowest_mixture_of_other_formulas": [{"formula": "Fr3Re2N5", "space_group": "I4_1/a", "share_of_atoms": 0.417, "formation_energy_eV_per_atom": -0.371, "structure_is_by_analogy": true}, {"formula": "Fr5ReN4", "space_group": "Pmmn", "share_of_atoms": 0.417, "formation_energy_eV_per_atom": -0.239, "structure_is_by_analogy": true}, {"formula": "Fr", "share_of_atoms": 0.167}], "energy_above_that_mixture_meV_per_atom": -62}, "notes_on_the_results": {"notes": ["The crystal's relaxation began in space group Cc with 16 atoms in the primitive cell, and ended within 0.03 Å of the higher symmetry of space group C2/c.", "Another structure of this formula, one built by analogy with a form of Na₄ReN₃, in space group Cc, is level with the crystal, and has nearly the same volume.", "No moments survive from a start with parallel spins.", "The band gap is indirect, from the zone-boundary point k = (0.5, 0.5, −0.5) to Γ. The least direct gap lies at Γ. Here k is in the reciprocal axes of the conventional cell."]}, "run_times": {"relaxation_and_ground_state": ["The learned potential PET-MAD, first guess at the structure, which DFT may not use (16 atoms): 29 s on 4 vCPUs (Intel Xeon).", "r²SCAN+rVV10 single point, 2 runs (16 atoms): 2.1 min (12 k-points) and 5.1 min (18 k-points, spin-polarised) on 4 vCPUs (Intel Xeon).", "r²SCAN+rVV10 relaxation, 3 runs (16 atoms): from 87 s (24 k-points, 2 steps) to 9.4 min (18 k-points, 19 steps) on 16 vCPUs (Intel Xeon), summing to 13 min.", "r²SCAN+rVV10 single point with band energies, 2 runs (16 atoms, 24 k-points): 68 s (bands at 39 k-points) and 78 s (bands at 64 k-points) on 16 vCPUs (Intel Xeon).", "r²SCAN+rVV10+SOC single point with band energies (16 atoms, 12 k-points, bands at 13 k-points): 2.7 min on 16 vCPUs (Intel Xeon).", "Together these used 5.2 vCPU-hours."]}}